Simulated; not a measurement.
{"property": "nucleation of a metal on a surface: a small cluster, flat against heaped", "metal": "W", "atoms": 2, "substrate": "bare Si(100), with buckled dimers (p(2×2))", "series": ["W clusters on bare Si(100), with buckled dimers (p(2×2)), by the number of atoms", "Clusters of 2 atoms on bare Si(100), with buckled dimers (p(2×2)), by the metal", "Clusters of 2 W atoms, by the substrate"], "slab": "The slab was cut from the bulk crystal, with 7 atomic layers and an H-capped back. The lowest 2 layers and their H are held. Its cell has 72 atoms. The p(2×2) buckling stands in for the real face's closely related c(4×2).", "method": "Plane-wave PAW DFT, with a dipole correction, a 2×2 k-mesh shifted off Γ and 0.03 eV of Gaussian smearing, from which the energies are extrapolated to none. r²SCAN+rVV10 (cutoff 510 eV) chose the structures. PBEsol (510 eV) and rev-vdW-DF2 (510 eV) relaxed those again wherever they give a value, with no wider search. All are on r²SCAN+rVV10's lattice. HSE06+D3(BJ) (510 eV) gives single points on r²SCAN+rVV10's structures. In the DFT code each final energy had a search for lower electronic states with collinear spins, which doesn't try every magnetic order. There is no spin–orbit, zero-point or thermal term, and no vibrations were calculated. The free atom is in each method's lowest state, which needn't be the real atom's.", "search": "The learned potentials PET-MAD-S v1.6.0 and PET-OMat-S v1.0.0 (with D3) and a third one relaxed 406 random, grown and altered starts, some of them as deep as the lone adatom, and any that split or came within 4.3 Å of its periodic image was dropped. r²SCAN+rVV10 at 450 eV on a 1×1 k-mesh shifted off Γ began to relax 22 of their low structures, and went on with 6, of which 3 had the full settings. A potential also chose some of the relaxations' steps, but every structure here ends on DFT's own forces (at most 0.06 eV/Å, or 0.08 in the other relaxed methods). The lone adatom was relaxed from a structure that another search had found.", "definitions": "A cluster is heaped if an atom sits on top of others, or stands over 1.2 Å above one and clearly further from the slab, so an upright one counts. Any other is called flat, and can be tilted, puckered or even three-dimensional. Either may be a saddle. One under which a bond of the slab has parted counts apart, as reacted. Reactions, alloying and defects weren't searched for. But for their difference, the energies are of the lower of flat and heaped, and a positive binding is a gain.", "known_errors": "This method missed our own marks against measurements. In r²SCAN+rVV10, dimers' binding on metals had a median error of 47% (0.09 eV; always guessing the measured median gives 34%), too strong in 6 of 14, with the right sign in 10 of 11 changes over 0.1 eV. Lone atoms' binding, nearly all on metals, had a median error of 26% (0.53 eV; always guessing the measured median gives 15%), too strong in 21 of 26, with the right sign in 48 of 62 changes over 0.1 eV. Whether the flat cluster of six is the lower gave the observed wetting in 50 of 59 pairs, and wrongly said 'wets' in 9 and 'does not wet' in 0, while guessing that metals alone are wetted gets 50. No nitride, silica or passivated face was among these. A search of twice the effort from another seed, on 25 random pairs of this sort, ended over 0.1 eV lower for 8 of 129 structures and as much higher for 1 (by at most 1.2 eV, or 11% of that one's binding against free atoms). It found 6 forms that the first hadn't, and missed 3. With a denser mesh (and a metal one layer thicker) or a wider sheet, the binding per atom of 12 clusters of four against free atoms moved by at most 0.09 eV (2%). Heaped less flat moved by at most 0.11 eV (10% of its mean size), but for one case whose new search missed the lowest heap, by 2.0 eV.", "doubts": ["Some of these results are doubtful; see the notes after them."], "energies_eV": {"heaped less flat, for the whole cluster (positive if flat is lower)": {"r²SCAN+rVV10": 1.53, "PBEsol": 1.36, "rev-vdW-DF2": 1.33, "HSE06+D3(BJ)": 1.4}, "binding per atom, against lone adatoms": {"r²SCAN+rVV10": 0.16, "PBEsol": -0.12, "HSE06+D3(BJ)": 0.33}, "binding of the last atom, against a lone adatom": {"r²SCAN+rVV10": 0.32, "PBEsol": -0.24, "HSE06+D3(BJ)": 0.66}, "energy per atom over the bulk metal": {"r²SCAN+rVV10": 2.34, "PBEsol": 2.35, "rev-vdW-DF2": 2.37}, "binding per atom, against free atoms": {"r²SCAN+rVV10": 6.01, "PBEsol": 6.79, "rev-vdW-DF2": 6.36, "HSE06+D3(BJ)": 5.89}}, "agreement_on_the_sign": {"heaped less flat, for the whole cluster (positive if flat is lower)": "all 4 methods agree", "binding per atom, against lone adatoms": "the methods disagree"}, "reacted_over_the_lowest_intact_in_r²SCAN+rVV10_eV": -0.72, "structures_in_r²SCAN+rVV10": {"surface_cell_ang": [[10.87, 0.0], [0.0, 10.87]], "flat": {"shape": "a line", "raised_atoms": 0, "distances_between_neighbours_ang": [2.33], "each_atom's_nearest_in_the_slab_ang": ["Si 2.53, Si 2.53, Si 2.70, Si 2.71", "Si 2.53, Si 2.54, Si 2.54, Si 2.55, Si 2.59"], "heights_over_the_clean_slab's_highest_atom_but_H_ang": [-0.18, -0.49], "largest_move_of_a_slab_atom_but_H_ang": 0.82, "bader_charge_e": 0.87, "atoms'_Hirshfeld_moments_muB": [1.1, -0.1], "moment_of_the_cell_muB": 2.0, "highest_filled_and_lowest_empty_level_on_the_mesh_from_the_vacuum_eV": [-5.09, -4.68], "binding_within_the_cluster_lifted_off_and_frozen_eV": 3.41, "binding_of_that_frozen_cluster_to_the_slab_eV": 8.61, "distance_to_its_periodic_image_ang": 9.4, "atoms_from_its_middle_ang": ["W 0.81 0.83 0.16", "W -0.81 -0.83 -0.16"], "nearest_slab_atoms_ang": ["Si -0.35 3.07 0.18", "Si 1.40 -1.42 -1.24", "Si 3.05 -0.35 0.22", "Si 0.30 -3.09 0.17", "Si -3.09 0.23 0.18", "Si -1.43 1.40 -1.25", "Si -0.20 -0.17 -2.59"]}, "heaped": {"shape": "a line", "raised_atoms": 1, "distances_between_neighbours_ang": [2.26], "each_atom's_nearest_in_the_slab_ang": ["Si 2.57, Si 2.59", "Si 2.56, Si 2.56, Si 2.70, Si 2.77, Si 2.77, Si 2.77"], "heights_over_the_clean_slab's_highest_atom_but_H_ang": [0.99, -1.27], "largest_move_of_a_slab_atom_but_H_ang": 0.92, "bader_charge_e": 0.74, "atoms'_Hirshfeld_moments_muB": [1.9, -0.5], "moment_of_the_cell_muB": 2.0, "highest_filled_and_lowest_empty_level_on_the_mesh_from_the_vacuum_eV": [-4.77, -4.28], "binding_within_the_cluster_lifted_off_and_frozen_eV": 3.58, "binding_of_that_frozen_cluster_to_the_slab_eV": 6.92, "distance_to_its_periodic_image_ang": 10.9, "atoms_from_its_middle_ang": ["W 0.00 0.00 1.13", "W 0.00 0.00 -1.13"], "nearest_slab_atoms_ang": ["Si 1.45 1.43 -2.69", "Si -1.43 -1.45 -2.69", "Si 1.68 -1.68 0.17", "Si -1.71 1.72 0.20", "Si -2.76 0.13 -1.35", "Si -0.13 2.76 -1.35", "Si 0.06 -2.78 -1.32", "Si 2.78 -0.06 -1.32", "Si 0.01 -0.01 -4.04"]}, "reacted": {"shape": "a line", "distances_between_neighbours_ang": [2.93], "each_atom's_nearest_in_the_slab_ang": ["Si 2.42, Si 2.43, Si 2.49, Si 2.49, Si 2.58, Si 2.62", "Si 2.42, Si 2.43, Si 2.49, Si 2.49, Si 2.58, Si 2.62"], "heights_over_the_clean_slab's_highest_atom_but_H_ang": [-0.35, -0.35], "slab_bonds_parted": {"Si–Si": 1}, "largest_move_of_a_slab_atom_but_H_ang": 1.21, "atoms'_Hirshfeld_moments_muB": [0.0, 0.0], "moment_of_the_cell_muB": 0.0, "highest_filled_and_lowest_empty_level_on_the_mesh_from_the_vacuum_eV": [-5.08, -4.45], "distance_to_its_periodic_image_ang": 9.0, "atoms_from_its_middle_ang": ["W 1.04 1.03 0.00", "W -1.04 -1.03 0.00"], "nearest_slab_atoms_ang": ["Si -2.82 -0.04 -1.29", "Si 0.04 2.82 -1.29", "Si 2.86 0.01 -1.24", "Si -0.01 -2.86 -1.24", "Si -1.41 1.41 0.22", "Si 1.42 -1.42 0.25", "Si 1.76 3.50 0.22", "Si -3.50 -1.76 0.22", "Si 3.54 1.73 0.29", "Si -1.73 -3.54 0.29", "Si 1.33 1.28 -2.61", "Si -1.28 -1.33 -2.61"]}}, "states_in_HSE06+D3(BJ)": {"flat": {"moment_of_the_cell_muB": 2.0, "highest_filled_and_lowest_empty_level_on_the_mesh_from_the_vacuum_eV": [-5.21, -4.53]}, "heaped": {"moment_of_the_cell_muB": 2.0, "highest_filled_and_lowest_empty_level_on_the_mesh_from_the_vacuum_eV": [-4.87, -4.08]}, "clean slab": {"band_edges_from_the_vacuum_on_a_2x2_mesh_through_Gamma_eV": [-5.52, -4.79]}, "D3's_part_of_heaped_less_flat_which_can_jump_with_coordination_eV": 0.12}, "lone_adatom": {"binding_against_the_free_atom_eV": {"r²SCAN+rVV10": 5.86, "PBEsol": 6.91, "HSE06+D3(BJ)": 5.56}, "in_r²SCAN+rVV10": {"each_atom's_nearest_in_the_slab_ang": ["Si 2.35, Si 2.35, Si 2.42, Si 2.42, Si 2.46, Si 2.46"], "heights_over_the_clean_slab's_highest_atom_but_H_ang": [-0.3], "largest_move_of_a_slab_atom_but_H_ang": 0.56, "bader_charge_e": 0.0, "atoms'_Hirshfeld_moments_muB": [0.0], "moment_of_the_cell_muB": 0.0, "highest_filled_and_lowest_empty_level_on_the_mesh_from_the_vacuum_eV": [-4.94, -4.49]}}, "free_atom's_unpaired_electrons": {"r²SCAN+rVV10": 6.0, "PBEsol": 6.0, "rev-vdW-DF2": 6.0, "HSE06+D3(BJ)": 6.0}, "bulk_metal_cohesive_energy_eV": {"r²SCAN+rVV10": 8.35, "PBEsol": 9.14, "rev-vdW-DF2": 8.73}, "clean_slab_in_r²SCAN+rVV10": {"band_edges_from_the_vacuum_on_a_2x2_mesh_through_Gamma_eV": [-5.36, -4.98]}, "notes_on_the_results": {"doubts": ["Under the flat cluster, a slab atom over 4.5 Å away moved by 0.8 Å, so its energy may include a change of the surface itself.", "Under the heaped cluster, a slab atom over 4.5 Å away moved by 0.5 Å, so its energy may include a change of the surface itself.", "An atom of the heaped cluster lies 1.3 Å below the slab's highest atom but H, and so in the surface or a hollow of it.", "The lone adatom is only metastable. A separate search found one that stretches or opens a bond of the surface, and is more strongly bound by 1.58 eV in r²SCAN+rVV10 (21% of its binding).", "With 2 W a reacted structure lies lower in r²SCAN+rVV10, so the intact ones that the energies use are only metastable.", "The program questioned the state or energy of the lone adatom in HSE06+D3(BJ) (dispersion_reference_change), the heaped cluster in HSE06+D3(BJ) (dispersion_reference_change) and the clean slab in HSE06+D3(BJ) (dispersion_reference_change)."]}, "run_times": ["relaxations with a learned potential, and not DFT, 6 runs (73 to 74 atoms): 1 to 12 s each on one shared H100.", "search for a cluster's structures on the learned potential PET-MAD-S v1.6.0, 2 runs (73 to 74 atoms): 236 to 380 s each on 8 vCPUs (AMD EPYC).", "search for a cluster's structures on the learned potential PET-OMat-S v1.0.0, 2 runs (73 to 74 atoms): 138 to 231 s each on 8 vCPUs (Intel Xeon).", "r²SCAN+rVV10 points of a first look at a cluster, in the DFT code, 14 runs (73 to 74 atoms): 100 to 235 s each on 8 vCPUs (AMD EPYC).", "r²SCAN+rVV10 points of a first look at a cluster (first steps chosen on PET-MAD-S v1.6.0, corrected to them), in the DFT code, 5 runs (73 to 74 atoms): 119 to 327 s each on 8 vCPUs (AMD EPYC).", "r²SCAN+rVV10 points of a first look at a cluster (first steps chosen on PET-OMat-S v1.0.0, corrected to them), in the DFT code, 6 runs (73 to 74 atoms): 116 to 245 s each on 8 vCPUs (AMD EPYC).", "r²SCAN+rVV10 points that relax a cluster (first steps chosen on PET-OMat-S v1.0.0, corrected to them), in the DFT code, 2 runs (74 atoms): 56 to 159 s each on 8 vCPUs (AMD EPYC).", "r²SCAN+rVV10 points that relax a cluster (first steps chosen on PET-MAD-S v1.6.0, corrected to them), in the DFT code (74 atoms): 183 s on 8 vCPUs (AMD EPYC).", "r²SCAN+rVV10 points that relax a cluster, in the DFT code, 3 runs (73 to 74 atoms): 26 to 78 s each on 8 vCPUs (AMD EPYC, Intel Xeon).", "r²SCAN+rVV10 points that relax a cluster, with the search for lower states (first steps chosen on PET-MAD-S v1.6.0, corrected to them), in the DFT code (74 atoms): 400 s on 16 vCPUs (AMD EPYC).", "r²SCAN+rVV10 points that relax a cluster, with the search for lower states, in the DFT code, 2 runs (73 to 74 atoms): 294 to 393 s each on 16 vCPUs (AMD EPYC).", "r²SCAN+rVV10 points that relax a cluster, with the search for lower states (first steps chosen on PET-OMat-S v1.0.0, corrected to them), in the DFT code (74 atoms): 239 s on 16 vCPUs (AMD EPYC).", "search for a cluster's structures at the lone adatom's depth, on the learned potential PET-MAD-S v1.6.0, 2 runs (74 atoms): 54 to 94 s each on 16 vCPUs (AMD EPYC, Intel Xeon).", "search for a cluster's structures at the lone adatom's depth, on the learned potential PET-OMat-S v1.0.0, 2 runs (74 atoms): 42 to 65 s each on 16 vCPUs (AMD EPYC, Intel Xeon).", "r²SCAN+rVV10 points of a first look at a cluster (first steps chosen on PET-MAD-S v1.6.0, corrected to them), in the DFT code, 2 runs (74 atoms): 23 to 28 s each on one H100.", "r²SCAN+rVV10 points of a first look at a cluster (first steps chosen on PET-OMat-S v1.0.0, corrected to them), in the DFT code, 2 runs (74 atoms): 24 to 25 s each on one H100.", "r²SCAN+rVV10 points that relax a cluster (first steps chosen on PET-OMat-S v1.0.0, corrected to them), in the DFT code (74 atoms): 20 s on one H100.", "r²SCAN+rVV10 points that relax a cluster (first steps chosen on PET-MAD-S v1.6.0, corrected to them), in the DFT code (74 atoms): 27 s on one H100.", "PBEsol points that relax a cluster, with the search for lower states (first steps chosen on PET-MAD-S v1.6.0, corrected to them), in the DFT code (74 atoms): 125 s on 16 vCPUs (AMD EPYC).", "rev-vdW-DF2 points that relax a cluster, with the search for lower states (first steps chosen on PET-MAD-S v1.6.0, corrected to them), in the DFT code (74 atoms): 267 s on 16 vCPUs (AMD EPYC).", "HSE06+D3(BJ) single point of a cluster on its slab, with the search for lower states, in the DFT code, 2 runs (73 to 74 atoms): 31 to 42 s each on one H100.", "r²SCAN+rVV10 single points of a cluster lifted off its slab, with the search for lower states, in the DFT code, 2 runs (2 atoms): 97 to 234 s each on 8 vCPUs (AMD EPYC).", "PBEsol points that relax a cluster, with the search for lower states, in the DFT code, 2 runs (73 to 74 atoms): 106 to 177 s each on 16 vCPUs (AMD EPYC).", "rev-vdW-DF2 points that relax a cluster, with the search for lower states, in the DFT code, 2 runs (73 to 74 atoms): 124 to 214 s each on 16 vCPUs (AMD EPYC, Intel Xeon).", "HSE06+D3(BJ) single point of a cluster on its slab, with the search for lower states, in the DFT code, 2 runs (73 to 74 atoms): 34 to 51 s each on one H200.", "r²SCAN+rVV10 relaxation of a clean slab (72 atoms): 71 s on 16 vCPUs (AMD EPYC).", "test of whether clusters break a slab's bonds, on the learned potential PET-MAD-S v1.6.0 (76 atoms): 177 s on 4 vCPUs (AMD EPYC).", "test of whether clusters break a slab's bonds, on the learned potential PET-OMat-S v1.0.0 (76 atoms): 129 s on 4 vCPUs (AMD EPYC).", "drawing of a cluster's random starts, 14 runs (73 to 78 atoms): 1 to 3 s each on 4 vCPUs (AMD EPYC).", "PBEsol relaxation of a clean slab, 2 runs (72 atoms): 16 to 53 s each on 16 vCPUs (AMD EPYC).", "rev-vdW-DF2 relaxation of a clean slab, 2 runs (72 atoms): 32 to 65 s each on 16 vCPUs (AMD EPYC).", "r²SCAN+rVV10 points that relax a cluster, with the search for lower states, in the DFT code, 2 runs (73 atoms): 16 to 34 s each on one H100.", "PBEsol points that relax a cluster, with the search for lower states, in the DFT code (73 atoms): 15 s on one H100.", "rev-vdW-DF2 points that relax a cluster, with the search for lower states, in the DFT code (73 atoms): 15 s on one H100.", "r²SCAN+rVV10 single point of a clean slab, with the search for lower states, in the DFT code (72 atoms): 67 s on 16 vCPUs (AMD EPYC).", "r²SCAN+rVV10 states of a free atom in the DFT code (1 atoms): 32 s on 8 vCPUs (AMD EPYC).", "r²SCAN+rVV10 relaxation of a bulk metal in the DFT code (1 atoms): 8 s on 8 vCPUs (AMD EPYC).", "r²SCAN+rVV10 single point of a clean slab, for its band edges, in the DFT code (72 atoms): 10 s on one H200.", "PBEsol single point of a clean slab, with the search for lower states, in the DFT code (72 atoms): 50 s on 16 vCPUs (AMD EPYC).", "PBEsol states of a free atom in the DFT code (1 atoms): 14 s on 8 vCPUs (AMD EPYC).", "PBEsol relaxation of a bulk metal in the DFT code (1 atoms): 8 s on 8 vCPUs (AMD EPYC).", "rev-vdW-DF2 single point of a clean slab, with the search for lower states, in the DFT code (72 atoms): 58 s on 16 vCPUs (AMD EPYC).", "rev-vdW-DF2 states of a free atom in the DFT code (1 atoms): 27 s on 8 vCPUs (AMD EPYC).", "rev-vdW-DF2 relaxation of a bulk metal in the DFT code (1 atoms): 9 s on 8 vCPUs (AMD EPYC).", "HSE06+D3(BJ) single point of a clean slab, with the search for lower states, in the DFT code (72 atoms): 29 s on one H100.", "HSE06+D3(BJ) states of a free atom in the DFT code (1 atoms): 36 s on 8 vCPUs (AMD EPYC).", "HSE06+D3(BJ) single point of a clean slab, for its band edges, in the DFT code (72 atoms): 12 s on one H200."]}